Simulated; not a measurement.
{"material": "Pm-3m ScPt(110) on P-31m CaSb₂O₆(11-20)", "family": "metals on semiconductors and insulators", "design": {"substrate": "CaSb2O6", "film": "ScPt", "fit": 1}, "method": "One abrupt interface between two stoichiometric slabs in vacuum, at 0 K, with the film strained to the substrate. Indices are on the axes of each space group's standard setting. Each crystal was relaxed beforehand in r²SCAN+rVV10 in VASP. The learned potential PET-MAD ranked its faces and endings, and with D3 chose the arrangement, and but for magnetic metals and some other magnets set the film's thinning and inner displacements and each slab's far face, which DFT holds as they are. r²SCAN+rVV10 in our DFT code (PAW, 480 eV, dipole correction) relaxed up to 6 Å on each side of the interface, and the same atoms of each slab alone, for up to three pairs of endings. The values are those of the pair with the highest work of separation less the cost of its two cuts, which is the potential's less what the bare slabs gain in DFT. Band edges are those of the unstrained bulk crystals in HSE06, plus any spin–orbit shift from r²SCAN in VASP, lined up by the atoms' potentials in each slab's middle, and followed to the interface along any field there.", "check_against_measurements": {"summary": "The barriers were compared with published measurements on 249 pairs, whatever face was measured and with a pair's two barriers related by its measured gap, and were 0.45 eV off for electrons and 0.53 for holes (root mean square), with the largest misses on wide gaps. Their differences between two substrates under one metal beat predicting none, though for electrons only narrowly without the gaps of over 5 eV, but those between two metals on one substrate didn't: they were 0.44 eV off against 0.38, though 70% of those measured at 0.2 eV or more had the right sign. The works were compared with those of 62 pairs, mostly from liquid drops on ceramics or glass and then raised by 28% (the median by which the solid metals' calculated surface energies exceed their liquids' measured surface tensions), and were 0.76 J/m² too high on average, most of all on nitrides, SiC and diamond, and their differences were worse than predicting none (1.04 against 0.54 J/m²). The dipole is unchecked. Where two metals' barriers were calculated to differ by 0.65 eV or more, the measured difference was typically a third of that, so a ranking of metals is the calculation's, and may not hold in real contacts. The 25 electron barriers that were calculated at 0.6 eV or less, with 1.5 eV or more for holes, were 0.5 eV too low on average. About a fifth of the library was added after this comparison: most of its magnets, ordered alloys and semimetals, every crystal of over 24 atoms, and those with Pr, Nd or a noble gas. Eleven electron barriers with those metals, seven of them Cr's, were then 0.77 eV off, or 0.43 without Cr on BN, which was 2.2 eV too low. Three more were stopped unfinished.", "properties": {"electron barrier": {"bar": "missed, with an error in a change of substrate of 0.63 eV, against a bar of 0.40 and 1.31 for predicting no change", "least_change_taken_as_resolved": "0.65 eV"}, "hole barrier": {"bar": "missed, with an error in a change of substrate of 0.80 eV, against a bar of 0.40 and 1.71 for predicting no change", "least_change_taken_as_resolved": "0.8 eV"}}, "failed": {"a barrier's change between two metals on one substrate": "an error of 0.44 eV, against a bar of 0.40 and 0.38 for predicting no change", "work of separation": "an error in a change of 1.04 J/m², against a bar of 0.45 and 0.54 for predicting no change"}}, "known_limit": "Against measurements of liquid metals on crystals with a gap, this method's works of separation did worse than predicting no change. They are those of ideal, clean faces, and can be many times the measured ones, above all on diamond, SiC and nitrides.", "warnings": ["Nothing tests how far the two crystals would react in time, or whether this interface could be grown. Other faces, endings or oxygen contents can give very different values."], "caution": "Some of these results are doubtful; see the notes after them.", "substrate": {"formula": "CaSb2O6", "space_group": "P-31m", "lattice_lengths_A": [5.253, 5.253, 4.989], "face": "(11-20)", "cells_in_the_ending": 1, "outer_planes_before_relaxing": "O₃, CaSb₂ at 1.0 Å, O₃ at 1.8 Å, O₃ at 2.7 Å", "on_the_relaxed_bare_face": "each element's outermost atom lies at a depth of 0.0 Å for O, 0.9 Å for Ca and 1.0 Å for Sb", "hse06_gap_eV": 4.8, "r2scan_rvv10_gap_without_spin_orbit_coupling_eV": 3.64, "spin_orbit_coupling_included": true, "bare_ionisation_energy_eV": 9.18, "bare_electron_affinity_eV": 4.37}, "film": {"formula": "ScPt", "space_group": "Pm-3m", "lattice_lengths_A": [3.282, 3.282, 3.282], "face": "(110)", "cells_in_the_ending": 1, "outer_planes_before_relaxing": "ScPt, ScPt at 2.3 Å", "on_the_relaxed_bare_face": "each element's outermost atom lies at a depth of 0.0 Å for Sc and 0.3 Å for Pt", "note": "The lattice lengths are the unstrained crystal's, and the bare levels the strained film's.", "bare_work_function_eV": 3.67}, "fit": "6 cells of ScPt(110) on 2 of CaSb₂O₆(11-20), with [1-10] along [1-100], in 90.8 Å² and 186 atoms; the film is strained by +1.4% and −2.0% in the plane and +0.2% along its normal", "values": {"electron_barrier_eV": 0.54, "hole_barrier_eV": 4.26, "work_of_separation_J_per_m2": 3.29, "shortest_distance_across_A": 1.95, "interface_dipole_eV": -1.25}, "standard_errors": {}, "definitions": {"electron_barrier_eV": "The substrate's conduction edge less the Fermi level.", "hole_barrier_eV": "The Fermi level less the substrate's valence edge.", "work_of_separation_J_per_m2": "The energy to part the interface into two relaxed slabs, with the film still strained.", "shortest_distance_across_A": "The shortest distance between an atom of the substrate and one of the film.", "interface_dipole_eV": "How far joining raises the film's levels against the substrate's, from where a common vacuum level puts them."}, "search": ["the learned potential PET-MAD, with D3's dispersion, relaxed 32 placings, and has a work of separation of 3.44 J/m² for this one", "CaSb₂O₆ ends, before relaxing and in one cell of its face, in O₃, CaSb₂ at 1.0 Å, O₃ at 1.8 Å, O₃ at 2.7 Å", "ScPt ends, before relaxing and in one cell of its face, in ScPt, ScPt at 2.3 Å"], "other_endings": [], "bonding": "shortest distance across 1.95 Å (Sc–O, the film's atom first); contacts within 1.17 times their covalent radii and 0.7 Å of both atoms' shortest: Sc–O 13.2 per nm² at 1.95–2.17 Å, Pt–O 2.2 per nm² at 2.10–2.25 Å, Pt–Sb 2.2 per nm² at 2.88–3.21 Å", "structure": {"cell_A": [[0.0, 9.098, 0.0], [-9.979, 0.0, 0.0], [0.0, 0.0, 43.2]], "symbols": "O O O Ca Sb Sb O O O O O O Ca Sb Sb O O O O O O Ca Sb Sb O O O O O O Ca Sb Sb O O O O O O Ca Sb Sb O O O O O O Ca Sb Sb O O O O O O Ca Sb Sb O O O O O O Ca Sb Sb O O O O O O Ca Sb Sb O O O O O O Ca Sb Sb O O O O O O Ca Sb Sb O O O O O O Ca Sb Sb O O O O O O Ca Sb Sb O O O O O O Ca Sb Sb O O O Sc Pt Sc Pt Sc Pt Sc Pt Sc Pt Sc Pt Sc Pt Sc Pt Sc Pt Sc Pt Sc Pt Sc Pt Sc Pt Sc Pt Sc Pt Sc Pt Sc Pt Sc Pt Sc Pt Sc Pt Sc Pt Sc Pt Sc Pt Sc Pt Sc Pt Sc Pt Sc Pt Sc Pt Sc Pt Sc Pt", "substrate_atoms": 126, "positions_from_the_learned_potential_A": [[-3.58, 1.65, 7.05], [-3.58, 7.45, 7.04], [-3.78, 4.55, 7.28], [-4.85, 9.1, 8.01], [-2.8, 6.09, 8.03], [-2.8, 3.01, 8.03], [-1.55, 4.55, 8.49], [-1.47, 7.34, 8.95], [-1.47, 1.75, 8.95], [-3.66, 6.2, 9.79], [-3.66, 2.9, 9.79], [-3.59, 9.1, 9.97], [-5.08, 4.55, 10.65], [-2.49, 1.52, 10.65], [-2.49, 7.57, 10.65], [-1.39, 9.1, 11.32], [-1.4, 2.87, 11.63], [-1.4, 6.22, 11.63], [-3.59, 1.67, 12.32], [-3.59, 7.42, 12.32], [-3.59, 4.55, 12.59], [-4.99, 9.1, 13.29], [-2.49, 6.07, 13.29], [-2.49, 3.03, 13.29], [-1.4, 4.55, 13.98], [-1.4, 7.42, 14.25], [-1.4, 1.67, 14.25], [-3.59, 6.22, 14.95], [-3.59, 2.88, 14.95], [-3.59, 9.1, 15.22], [-4.99, 4.55, 15.91], [-2.49, 1.52, 15.91], [-2.49, 7.58, 15.91], [-1.4, 9.1, 16.61], [-1.4, 2.88, 16.88], [-1.4, 6.22, 16.88], [-3.59, 1.67, 17.57], [-3.59, 7.42, 17.57], [-3.59, 4.55, 17.85], [-4.99, 9.1, 18.54], [-2.49, 6.07, 18.54], [-2.49, 3.03, 18.54], [-1.4, 4.55, 19.23], [-1.49, 7.42, 19.62], [-1.44, 1.64, 19.53], [-3.65, 6.15, 20.24], [-3.61, 2.91, 20.2], [-3.73, 0.03, 20.61], [-5.07, 4.47, 21.15], [-2.53, 1.57, 21.17], [-2.67, 7.53, 21.25], [-1.57, 9.09, 21.91], [-1.36, 2.97, 22.08], [-1.55, 6.25, 22.33], [-3.48, 1.85, 22.84], [-3.72, 7.42, 22.94], [-3.47, 4.41, 23.98], [-4.9, 0.25, 23.44], [-2.45, 6.22, 24.16], [-2.03, 2.88, 23.97], [-1.02, 4.73, 24.5], [-9.22, 0.09, 25.32], [-8.87, 3.69, 25.97], [-8.57, 1.65, 7.05], [-8.57, 7.45, 7.04], [-8.77, 4.55, 7.28], [-9.84, 9.1, 8.01], [-7.79, 6.09, 8.03], [-7.79, 3.01, 8.03], [-6.54, 4.55, 8.49], [-6.46, 7.34, 8.95], [-6.46, 1.75, 8.95], [-8.65, 6.2, 9.79], [-8.65, 2.9, 9.79], [-8.58, 9.1, 9.97], [-0.09, 4.55, 10.65], [-7.48, 1.52, 10.65], [-7.48, 7.57, 10.65], [-6.38, 9.1, 11.32], [-6.39, 2.87, 11.63], [-6.39, 6.22, 11.63], [-8.58, 1.67, 12.32], [-8.58, 7.42, 12.32], [-8.58, 4.55, 12.59], [0.0, 9.1, 13.29], [-7.48, 6.07, 13.29], [-7.48, 3.03, 13.29], [-6.39, 4.55, 13.98], [-6.39, 7.42, 14.25], [-6.39, 1.67, 14.25], [-8.58, 6.22, 14.95], [-8.58, 2.88, 14.95], [-8.58, 9.1, 15.22], [0.0, 4.55, 15.91], [-7.48, 1.52, 15.91], [-7.48, 7.58, 15.91], [-6.39, 9.1, 16.61], [-6.39, 2.88, 16.88], [-6.39, 6.22, 16.88], [-8.58, 1.67, 17.57], [-8.58, 7.42, 17.57], [-8.58, 4.55, 17.85], [0.0, 9.1, 18.54], [-7.48, 6.07, 18.54], [-7.48, 3.03, 18.54], [-6.39, 4.55, 19.23], [-6.39, 7.42, 19.55], [-6.42, 1.65, 19.55], [-8.57, 6.18, 20.19], [-8.56, 2.93, 20.22], [-8.65, 9.06, 20.57], [-9.96, 4.63, 21.27], [-7.54, 1.53, 21.17], [-7.49, 7.51, 21.18], [-6.58, 9.06, 22.01], [-6.33, 2.69, 22.28], [-6.37, 6.21, 22.24], [-8.75, 1.76, 22.71], [-8.72, 7.15, 22.69], [-8.32, 4.42, 23.24], [-9.79, 8.99, 23.17], [-7.49, 6.07, 23.92], [-7.51, 2.76, 24.0], [-6.24, 4.44, 25.03], [-5.71, 8.45, 25.59], [-4.37, 1.78, 25.26], [-7.37, 0.32, 36.16], [-9.03, 2.59, 35.87], [-7.37, 2.59, 33.79], [-9.04, 0.32, 33.82], [-7.37, 0.32, 31.5], [-9.04, 2.6, 31.5], [-7.43, 2.55, 29.42], [-9.07, 0.16, 29.22], [-7.51, 8.96, 26.35], [-8.99, 2.12, 27.36], [-7.37, 4.87, 36.16], [-9.03, 7.14, 35.87], [-7.37, 7.14, 33.79], [-9.04, 4.87, 33.82], [-7.37, 4.87, 31.5], [-9.04, 7.15, 31.5], [-7.29, 7.08, 29.19], [-9.06, 4.81, 29.36], [-7.32, 4.62, 26.8], [-9.02, 6.81, 27.27], [-0.72, 0.32, 36.16], [-2.38, 2.59, 35.87], [-0.72, 2.59, 33.79], [-2.39, 0.32, 33.82], [-0.72, 0.32, 31.5], [-2.38, 2.6, 31.5], [-0.75, 2.52, 29.24], [-2.48, 0.23, 29.07], [-0.66, 0.02, 26.69], [-2.14, 2.43, 27.09], [-0.72, 4.87, 36.16], [-2.38, 7.14, 35.87], [-0.72, 7.14, 33.79], [-2.39, 4.87, 33.82], [-0.72, 4.87, 31.5], [-2.38, 7.15, 31.5], [-0.8, 7.04, 29.16], [-2.34, 4.78, 29.02], [-0.58, 4.65, 26.44], [-2.44, 7.0, 26.91], [-4.04, 0.32, 36.16], [-5.71, 2.59, 35.87], [-4.05, 2.59, 33.79], [-5.71, 0.32, 33.82], [-4.05, 0.32, 31.5], [-5.71, 2.6, 31.5], [-4.03, 2.58, 29.09], [-5.61, 0.18, 29.33], [-4.26, 0.33, 26.63], [-6.09, 2.19, 27.41], [-4.04, 4.87, 36.16], [-5.71, 7.14, 35.87], [-4.05, 7.14, 33.79], [-5.71, 4.87, 33.82], [-4.05, 4.87, 31.5], [-5.71, 7.15, 31.5], [-3.98, 7.03, 29.15], [-5.65, 4.8, 29.13], [-4.5, 3.69, 25.71], [-5.54, 6.74, 27.12]], "relaxed_positions_A": [[-3.58, 1.65, 7.05], [-3.58, 7.45, 7.04], [-3.78, 4.55, 7.28], [-4.85, 9.1, 8.01], [-2.8, 6.09, 8.03], [-2.8, 3.01, 8.03], [-1.55, 4.55, 8.49], [-1.47, 7.34, 8.95], [-1.47, 1.75, 8.95], [-3.66, 6.2, 9.79], [-3.66, 2.9, 9.79], [-3.59, 9.1, 9.97], [-5.08, 4.55, 10.65], [-2.49, 1.52, 10.65], [-2.49, 7.57, 10.65], [-1.39, 9.1, 11.32], [-1.4, 2.87, 11.63], [-1.4, 6.22, 11.63], [-3.59, 1.67, 12.32], [-3.59, 7.42, 12.32], [-3.59, 4.55, 12.59], [-4.99, 9.1, 13.29], [-2.49, 6.07, 13.29], [-2.49, 3.03, 13.29], [-1.4, 4.55, 13.98], [-1.4, 7.42, 14.25], [-1.4, 1.67, 14.25], [-3.59, 6.22, 14.95], [-3.59, 2.88, 14.95], [-3.59, 9.1, 15.22], [-4.99, 4.55, 15.91], [-2.49, 1.52, 15.91], [-2.49, 7.58, 15.91], [-1.4, 9.1, 16.61], [-1.4, 2.88, 16.88], [-1.4, 6.22, 16.88], [-3.59, 1.67, 17.57], [-3.59, 7.42, 17.57], [-3.59, 4.55, 17.85], [-4.99, 9.1, 18.54], [-2.49, 6.07, 18.54], [-2.49, 3.03, 18.54], [-1.4, 4.55, 19.23], [-1.48, 7.41, 19.59], [-1.44, 1.64, 19.49], [-3.64, 6.15, 20.21], [-3.62, 2.88, 20.16], [-3.69, 0.01, 20.52], [-5.04, 4.45, 21.2], [-2.53, 1.55, 21.14], [-2.65, 7.53, 21.24], [-1.52, 9.09, 21.83], [-1.39, 2.97, 22.02], [-1.53, 6.26, 22.31], [-3.49, 1.79, 22.78], [-3.73, 7.44, 22.88], [-3.49, 4.35, 23.9], [-4.92, 0.22, 23.49], [-2.46, 6.18, 24.15], [-2.03, 2.84, 23.94], [-1.05, 4.69, 24.48], [-9.22, 0.07, 25.35], [-8.86, 3.69, 25.89], [-8.57, 1.65, 7.05], [-8.57, 7.45, 7.04], [-8.77, 4.55, 7.28], [-9.84, 9.1, 8.01], [-7.79, 6.09, 8.03], [-7.79, 3.01, 8.03], [-6.54, 4.55, 8.49], [-6.46, 7.34, 8.95], [-6.46, 1.75, 8.95], [-8.65, 6.2, 9.79], [-8.65, 2.9, 9.79], [-8.58, 9.1, 9.97], [-0.09, 4.55, 10.65], [-7.48, 1.52, 10.65], [-7.48, 7.57, 10.65], [-6.38, 9.1, 11.32], [-6.39, 2.87, 11.63], [-6.39, 6.22, 11.63], [-8.58, 1.67, 12.32], [-8.58, 7.42, 12.32], [-8.58, 4.55, 12.59], [0.0, 9.1, 13.29], [-7.48, 6.07, 13.29], [-7.48, 3.03, 13.29], [-6.39, 4.55, 13.98], [-6.39, 7.42, 14.25], [-6.39, 1.67, 14.25], [-8.58, 6.22, 14.95], [-8.58, 2.88, 14.95], [-8.58, 9.1, 15.22], [0.0, 4.55, 15.91], [-7.48, 1.52, 15.91], [-7.48, 7.58, 15.91], [-6.39, 9.1, 16.61], [-6.39, 2.88, 16.88], [-6.39, 6.22, 16.88], [-8.58, 1.67, 17.57], [-8.58, 7.42, 17.57], [-8.58, 4.55, 17.85], [0.0, 9.1, 18.54], [-7.48, 6.07, 18.54], [-7.48, 3.03, 18.54], [-6.39, 4.55, 19.23], [-6.39, 7.42, 19.52], [-6.42, 1.66, 19.53], [-8.57, 6.2, 20.17], [-8.58, 2.92, 20.19], [-8.62, 9.06, 20.51], [-9.95, 4.64, 21.3], [-7.55, 1.54, 21.17], [-7.48, 7.52, 21.16], [-6.54, 9.07, 21.95], [-6.37, 2.71, 22.26], [-6.36, 6.2, 22.18], [-8.76, 1.74, 22.69], [-8.68, 7.2, 22.68], [-8.34, 4.45, 23.2], [-9.83, 8.98, 23.24], [-7.45, 6.07, 23.89], [-7.54, 2.8, 24.01], [-6.26, 4.39, 24.93], [-5.71, 8.46, 25.62], [-4.32, 1.74, 25.22], [-7.36, 0.32, 36.16], [-9.03, 2.59, 35.87], [-7.37, 2.59, 33.79], [-9.03, 0.32, 33.83], [-7.37, 0.33, 31.51], [-9.03, 2.6, 31.51], [-7.43, 2.55, 29.41], [-9.04, 0.19, 29.23], [-7.5, 9.02, 26.41], [-8.97, 2.16, 27.32], [-7.36, 4.87, 36.16], [-9.03, 7.14, 35.87], [-7.37, 7.14, 33.79], [-9.03, 4.87, 33.83], [-7.37, 4.88, 31.51], [-9.03, 7.15, 31.51], [-7.31, 7.09, 29.2], [-9.08, 4.79, 29.31], [-7.3, 4.63, 26.8], [-9.01, 6.81, 27.25], [-0.71, 0.32, 36.16], [-2.38, 2.59, 35.87], [-0.71, 2.59, 33.79], [-2.38, 0.32, 33.83], [-0.71, 0.33, 31.51], [-2.38, 2.6, 31.51], [-0.74, 2.52, 29.25], [-2.49, 0.24, 29.14], [-0.64, 0.07, 26.73], [-2.17, 2.42, 27.12], [-0.71, 4.87, 36.16], [-2.38, 7.14, 35.87], [-0.71, 7.14, 33.79], [-2.38, 4.87, 33.83], [-0.71, 4.88, 31.51], [-2.38, 7.15, 31.51], [-0.78, 7.08, 29.16], [-2.3, 4.78, 29.2], [-0.58, 4.62, 26.45], [-2.35, 7.06, 26.89], [-4.04, 0.32, 36.16], [-5.7, 2.59, 35.87], [-4.04, 2.59, 33.79], [-5.71, 0.32, 33.83], [-4.04, 0.33, 31.51], [-5.7, 2.6, 31.51], [-4.03, 2.61, 29.11], [-5.6, 0.18, 29.32], [-4.22, 0.33, 26.64], [-6.06, 2.22, 27.4], [-4.04, 4.87, 36.16], [-5.7, 7.14, 35.87], [-4.04, 7.14, 33.79], [-5.71, 4.87, 33.83], [-4.04, 4.88, 31.51], [-5.7, 7.15, 31.51], [-3.98, 7.01, 29.1], [-5.7, 4.82, 29.19], [-4.51, 3.63, 25.68], [-5.65, 6.78, 27.12]], "largest_force_eV_per_A": 0.036}, "notes_on_the_results": {"warnings": ["The joined cell has rearranged, moving an atom of O in CaSb₂O₆ by 3.4 Å and an atom of Sc in ScPt by 1.8 Å, and another search could end elsewhere.", "The crystals have begun to react or mix, and the values include that. These atoms have lost at least half of their shortest bonds to their own crystal, and are bonded to the other: 3 O of CaSb₂O₆ (from Sb to Sc) and 1 Sc of ScPt (from Pt to O)."]}, "run_times": ["structure search with the learned potential PET-MAD and D3 (186 atoms): 526 s on 16 vCPUs (AMD EPYC).", "r²SCAN+rVV10 potentials and edges of a bulk crystal in our DFT code (9 atoms): 4 s on 16 vCPUs (AMD EPYC).", "HSE06 band edges of a bulk crystal in our DFT code (9 atoms): 10 s on 16 vCPUs (AMD EPYC).", "r²SCAN+rVV10 relaxation of a slab in our DFT code, 3 runs (60 to 186 atoms): 47 to 705 s each on 16 vCPUs (AMD EPYC, Intel Xeon).", "r²SCAN+rVV10 single point of a slab in our DFT code (186 atoms): 308 s on 60 vCPUs (Intel Xeon).", "r²SCAN+rVV10 single point of a slab in our DFT code, 2 runs (60 to 126 atoms): 109 to 143 s each on 16 vCPUs (AMD EPYC)."]}